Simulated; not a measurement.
{"formula": "Ac2RuO5", "space_group": "I4/m", "property": "effective masses", "method": {"name": "r²SCAN without spin–orbit coupling or phonons, as the bare bands' conductivity masses, averaged over each edge's carriers at 300 K", "program": "The DFT code and BoltzTraP2 26.3.1"}, "notes": ["A carrier's mass is the harmonic mean over directions.", "The distance to the next band is the least at one k-point, among the states within 0.1 eV of the edge.", "Spin–orbit coupling on its heavy atoms can change the masses markedly.", "The moments are held in their order, which a real crystal may have lost at 300 K. Another order, even of nearly the same energy, can halve or double a heavy mass.", "Values are capped at 50 mₑ. A heavier mass is only rough, and the interpolation's noise can make it far too light.", "The remaining notes are on the crystal's structure and ground state.", "The magnetic orders were compared without spin–orbit coupling, which is strong on Ru, and can change which is lowest.", "r²SCAN can choose the wrong magnetic order, or give one to a crystal that really has none."], "caution": "Some of these results are doubtful; see the notes after them.", "values": {"electron_mass_mₑ": 1.6, "electron_masses_by_direction_mₑ": {"in the ab plane": "over 50", "along c": 0.54}, "electron_density_of_states_mass_mₑ": 6.1, "effective_density_of_conduction_states_at_300_K_per_cm3": 3.8e+20, "distance_to_the_next_conduction_band_of_its_spin_eV": 0.0, "hole_mass_mₑ": 9.1, "hole_masses_by_direction_mₑ": {"in the ab plane": 8.0, "along c": 12}, "hole_density_of_states_mass_mₑ": 10, "effective_density_of_valence_states_at_300_K_per_cm3": 8.2e+20, "distance_to_the_next_valence_band_of_its_spin_eV": 0.0}, "structure": {"cell": {"a": 9.194, "c": 6.145}, "sites": [["Ac", "8h", 0.1066, 0.315, 0], ["Ru", "4e", 0, 0, 0.321], ["O", "4d", 0, 0.5, 0.25], ["O", "16i", 0.0912, 0.8182, 0.2487]], "relaxed_in": "r²SCAN", "starting_structure": "a guess, made by putting other elements into another crystal's structure, and relaxing or resizing it with learned potentials"}, "ground_state": {"method": "r²SCAN", "program": "dft", "energy_above_hull_meV_per_atom": 0, "magnetic_order": "antiferromagnetic"}, "notes_on_the_results": {"notes": ["Electrons: 69 mₑ in the ab plane and 0.54 along c, with a harmonic mean of 1.60. Their density-of-states mass, with all bands and valleys, is 6.12 mₑ. At the edge's own wavevector, the next band of its spin lies 0.02 eV higher. Among the states within 0.1 eV of the edge, that vertical distance falls to zero.", "Two bands of one spin meet at the valence top, to within 5 meV.", "The gap of these bands, 1.25 eV, is well under HSE06's, 2.37, so their edges may be other states than the real ones, or have other shapes.", "The magnetic cell is twice as large as the crystal's primitive cell. That folds the bands, so the next band can be the same one, brought from another wavevector.", "The remaining notes are on the crystal's structure and ground state.", "Without a U, the gap in r²SCAN of a compound with moments on an open d shell can be several times too narrow."], "on_the_method": {"known_error": "We have no test on magnets or on bands as narrow as its holes', whose masses depend strongly on the functional, and whose real carriers often hop as small polarons."}}, "run_times": {"this_property": ["r²SCAN single point with band energies, 5 runs (32 atoms, 80 k-points, spin-polarised): from 67 s (bands at 26 k-points) to 4.5 min (bands at 320 k-points) on 16 vCPUs (AMD EPYC), summing to 17 min.", "BoltzTraP2, band interpolation and Boltzmann transport (32 atoms, 28 bands, 403 irreducible k-points): 6 s on 4 vCPUs (AMD EPYC).", "Together these used 4.6 vCPU-hours."]}}